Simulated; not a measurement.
{"material": "Fm-3m HfN(100) on Fm-3m BaO(100)", "family": "metals on semiconductors and insulators", "design": {"substrate": "BaO", "film": "HfN", "fit": 1}, "method": "One abrupt interface between two stoichiometric slabs in vacuum, at 0 K, with the film strained to the substrate. Indices are on the axes of each space group's standard setting. Each crystal was relaxed beforehand in r²SCAN+rVV10 in VASP. The learned potential PET-MAD ranked its faces and endings, and with D3 chose the arrangement, and but for magnetic metals and some other magnets set the film's thinning and inner displacements and each slab's far face, which DFT holds as they are. r²SCAN+rVV10 in our DFT code (PAW, 480 eV, dipole correction) relaxed up to 6 Å on each side of the interface, and the same atoms of each slab alone, for up to three pairs of endings. The values are those of the pair with the highest work of separation less the cost of its two cuts, which is the potential's less what the bare slabs gain in DFT. Band edges are those of the unstrained bulk crystals in HSE06, plus any spin–orbit shift from r²SCAN in VASP, lined up by the atoms' potentials in each slab's middle, and followed to the interface along any field there.", "check_against_measurements": {"summary": "The barriers were compared with published measurements on 249 pairs, whatever face was measured and with a pair's two barriers related by its measured gap, and were 0.45 eV off for electrons and 0.53 for holes (root mean square), with the largest misses on wide gaps. Their differences between two substrates under one metal beat predicting none, though for electrons only narrowly without the gaps of over 5 eV, but those between two metals on one substrate didn't: they were 0.44 eV off against 0.38, though 70% of those measured at 0.2 eV or more had the right sign. The works were compared with those of 62 pairs, mostly from liquid drops on ceramics or glass and then raised by 28% (the median by which the solid metals' calculated surface energies exceed their liquids' measured surface tensions), and were 0.76 J/m² too high on average, most of all on nitrides, SiC and diamond, and their differences were worse than predicting none (1.04 against 0.54 J/m²). The dipole is unchecked. Where two metals' barriers were calculated to differ by 0.65 eV or more, the measured difference was typically a third of that, so a ranking of metals is the calculation's, and may not hold in real contacts. The 25 electron barriers that were calculated at 0.6 eV or less, with 1.5 eV or more for holes, were 0.5 eV too low on average. About a fifth of the library was added after this comparison: most of its magnets, ordered alloys and semimetals, every crystal of over 24 atoms, and those with Pr, Nd or a noble gas. Eleven electron barriers with those metals, seven of them Cr's, were then 0.77 eV off, or 0.43 without Cr on BN, which was 2.2 eV too low. Three more were stopped unfinished.", "properties": {"electron barrier": {"bar": "missed, with an error in a change of substrate of 0.63 eV, against a bar of 0.40 and 1.31 for predicting no change", "least_change_taken_as_resolved": "0.65 eV"}, "hole barrier": {"bar": "missed, with an error in a change of substrate of 0.80 eV, against a bar of 0.40 and 1.71 for predicting no change", "least_change_taken_as_resolved": "0.8 eV"}}, "failed": {"a barrier's change between two metals on one substrate": "an error of 0.44 eV, against a bar of 0.40 and 0.38 for predicting no change", "work of separation": "an error in a change of 1.04 J/m², against a bar of 0.45 and 0.54 for predicting no change"}}, "known_limit": "Against measurements of liquid metals on crystals with a gap, this method's works of separation did worse than predicting no change. They are those of ideal, clean faces, and can be many times the measured ones, above all on diamond, SiC and nitrides. Our DFT code often warns that a k-mesh, which is shifted off Γ, lacks the crystal's symmetry. For 107 bulk crystals with that warning, the HSE06 gaps were within 0.1 eV of VASP's. Its effect on the slabs is untested.", "warnings": ["Nothing tests how far the two crystals would react in time, or whether this interface could be grown. Other faces, endings or oxygen contents can give very different values."], "caution": "Some of these results are doubtful; see the notes after them.", "substrate": {"formula": "BaO", "space_group": "Fm-3m", "lattice_lengths_A": [5.516, 5.516, 5.516], "face": "(100)", "cells_in_the_ending": 1, "outer_planes_before_relaxing": "BaO, BaO at 2.8 Å", "on_the_relaxed_bare_face": "each element's outermost atom lies at a depth of 0.0 Å for Ba and 0.1 Å for O", "hse06_gap_eV": 3.23, "r2scan_rvv10_gap_without_spin_orbit_coupling_eV": 2.27, "spin_orbit_coupling_included": true, "bare_ionisation_energy_eV": 4.07, "bare_electron_affinity_eV": 0.84}, "film": {"formula": "HfN", "space_group": "Fm-3m", "lattice_lengths_A": [4.514, 4.514, 4.514], "face": "(100)", "cells_in_the_ending": 1, "outer_planes_before_relaxing": "HfN, HfN at 2.3 Å", "on_the_relaxed_bare_face": "each element's outermost atom lies at a depth of 0.0 Å for N and 0.2 Å for Hf", "note": "The lattice lengths are the unstrained crystal's, and the bare levels the strained film's.", "bare_work_function_eV": 2.55}, "fit": "8 cells of HfN(100) on 5 of BaO(100), with [010] along [01-3], in 76.1 Å² and 166 atoms; the film is strained by −3.4% and −3.4% in the plane and +1.2% along its normal", "values": {"electron_barrier_eV": -0.05, "hole_barrier_eV": 3.28, "work_of_separation_J_per_m2": 1.06, "shortest_distance_across_A": 1.96, "interface_dipole_eV": 1.76}, "standard_errors": {"electron_barrier_eV": 0.2, "hole_barrier_eV": 0.2, "interface_dipole_eV": 0.2}, "definitions": {"electron_barrier_eV": "The substrate's conduction edge less the Fermi level.", "hole_barrier_eV": "The Fermi level less the substrate's valence edge.", "work_of_separation_J_per_m2": "The energy to part the interface into two relaxed slabs, with the film still strained.", "shortest_distance_across_A": "The shortest distance between an atom of the substrate and one of the film.", "interface_dipole_eV": "How far joining raises the film's levels against the substrate's, from where a common vacuum level puts them.", "standard_errors": "Rough allowances for tied endings, a field in a slab, charge in r²SCAN's bands or a semimetal's gap on the k-mesh. They aren't statistical, and leave out the method's own error."}, "search": ["the learned potential PET-MAD, with D3's dispersion, relaxed 32 placings, and has a work of separation of 1.02 J/m² for this one", "BaO ends, before relaxing and in one cell of its face, in BaO, BaO at 2.8 Å", "HfN ends, before relaxing and in one cell of its face, in HfN, HfN at 2.3 Å"], "other_endings": [], "bonding": "shortest distance across 1.96 Å (Hf–O, the film's atom first); contacts within 1.17 times their covalent radii and 0.7 Å of both atoms' shortest: Hf–O 3.9 per nm² at 1.96–2.01 Å, N–Ba 5.3 per nm² at 3.08–3.35 Å, Hf–Ba 9.2 per nm² at 3.45–3.91 Å", "structure": {"cell_A": [[3.901, 7.801, 0.0], [-7.801, 3.901, 0.0], [0.0, 0.0, 44.8]], "symbols": "Ba O Ba O Ba O Ba O Ba O Ba O Ba O Ba O Ba O Ba O Ba O Ba O Ba O Ba O Ba O Ba O Ba O Ba O Ba O Ba O Ba O Ba O Ba O Ba O Ba O Ba O Ba O Ba O Ba O Ba O Ba O Ba O Ba O Ba O Ba O Hf N Hf N Hf N Hf N Hf N Hf N Hf N Hf N Hf N Hf N Hf N Hf N Hf N Hf N Hf N Hf N Hf N Hf N Hf N Hf N Hf N Hf N Hf N Hf N Hf N Hf N Hf N Hf N Hf N Hf N Hf N Hf N Hf N Hf N Hf N Hf N Hf N Hf N Hf N Hf N Hf N Hf N Hf N Hf N Hf N Hf N Hf N Hf N", "substrate_atoms": 70, "positions_from_the_learned_potential_A": [[-3.9, 7.8, 6.75], [-1.96, 5.84, 6.89], [-1.95, 5.85, 9.48], [-3.91, 7.81, 9.42], [-3.9, 7.8, 12.26], [-1.95, 5.85, 12.26], [-1.95, 5.85, 15.02], [-3.9, 7.8, 15.02], [-3.9, 7.8, 17.78], [-1.95, 5.85, 17.78], [-1.95, 5.87, 20.43], [-3.96, 7.76, 20.63], [-3.83, 3.87, 23.34], [-2.22, 6.67, 24.16], [-3.9, 11.7, 6.75], [-1.96, 9.74, 6.89], [-1.95, 9.76, 9.48], [-0.01, 0.0, 9.42], [-3.9, 11.7, 12.26], [-1.95, 9.75, 12.26], [-1.95, 9.75, 15.02], [-3.9, 11.7, 15.02], [-3.9, 11.7, 17.78], [-1.95, 9.75, 17.78], [-1.93, 9.78, 20.52], [-3.89, 11.68, 20.77], [-4.03, 8.05, 23.27], [-1.88, 9.98, 23.03], [-0.0, 3.9, 6.75], [-5.86, 5.84, 6.89], [-5.85, 5.85, 9.48], [-0.01, 3.9, 9.42], [-0.0, 3.9, 12.26], [-5.85, 5.85, 12.26], [-5.85, 5.85, 15.02], [-0.0, 3.9, 15.02], [-0.0, 3.9, 17.78], [-5.85, 5.85, 17.78], [-5.85, 5.83, 20.41], [0.06, 3.93, 20.72], [-7.68, 3.87, 23.45], [-5.62, 5.87, 24.0], [-0.0, 7.8, 6.75], [1.95, 5.84, 6.89], [1.95, 5.85, 9.48], [-0.01, 7.81, 9.42], [-0.0, 7.8, 12.26], [1.95, 5.85, 12.26], [1.95, 5.85, 15.02], [-0.0, 7.8, 15.02], [-0.0, 7.8, 17.78], [1.95, 5.85, 17.78], [1.93, 5.85, 20.42], [-0.01, 7.7, 20.75], [-0.0, 3.53, 23.36], [1.56, 5.42, 24.1], [-3.9, 3.9, 6.75], [-1.96, 1.94, 6.89], [-1.95, 1.95, 9.48], [-3.91, 3.9, 9.42], [-3.9, 3.9, 12.26], [-1.95, 1.95, 12.26], [-1.95, 1.95, 15.02], [-3.9, 3.9, 15.02], [-3.9, 3.9, 17.78], [-1.95, 1.95, 17.78], [-1.96, 1.91, 20.52], [-3.87, 4.03, 20.73], [-0.04, 7.94, 23.35], [-1.95, 1.88, 23.02], [2.45, 6.98, 37.81], [0.5, 7.95, 38.05], [0.5, 7.95, 35.63], [2.45, 6.98, 35.63], [2.45, 6.98, 33.35], [0.5, 7.95, 33.35], [0.49, 7.94, 31.05], [2.45, 6.97, 31.1], [2.45, 6.95, 28.82], [0.5, 7.95, 28.82], [0.52, 7.98, 26.73], [2.48, 7.02, 26.45], [0.5, 3.08, 37.81], [-1.45, 4.05, 38.05], [-1.45, 4.05, 35.63], [0.5, 3.08, 35.63], [0.5, 3.08, 33.35], [-1.45, 4.05, 33.35], [-1.45, 4.06, 31.04], [0.5, 3.07, 31.08], [0.54, 3.1, 28.78], [-1.45, 4.06, 28.79], [-1.46, 4.03, 26.68], [0.49, 3.12, 26.35], [-4.37, 7.95, 37.81], [1.48, 5.03, 38.05], [1.48, 5.03, 35.63], [-4.37, 7.95, 35.63], [-4.38, 7.95, 33.35], [1.47, 5.03, 33.35], [1.48, 5.02, 31.05], [-4.38, 7.95, 31.06], [-4.39, 7.92, 28.74], [1.48, 5.02, 28.7], [1.51, 5.14, 26.09], [-4.37, 7.93, 26.32], [-1.45, 8.93, 37.81], [-3.4, 9.9, 38.05], [-3.4, 9.9, 35.63], [-1.45, 8.93, 35.63], [-1.45, 8.93, 33.35], [-3.4, 9.9, 33.35], [-3.41, 9.9, 31.03], [-1.45, 8.92, 31.11], [-1.48, 8.89, 28.82], [-3.41, 9.88, 28.78], [-3.37, 9.88, 26.66], [-1.44, 8.89, 26.43], [-6.32, 4.05, 37.81], [-0.47, 1.13, 38.05], [-0.48, 1.12, 35.63], [-6.32, 4.05, 35.63], [-6.33, 4.05, 33.35], [-0.48, 1.13, 33.35], [-0.47, 1.13, 31.04], [-6.33, 4.05, 31.09], [-6.32, 4.07, 28.8], [-0.47, 1.13, 28.81], [-0.51, 1.15, 26.7], [-6.35, 4.03, 26.39], [-3.4, 5.03, 37.81], [-5.35, 6.0, 38.05], [-5.35, 6.0, 35.63], [-3.4, 5.03, 35.63], [-3.4, 5.03, 33.35], [-5.35, 6.0, 33.35], [-5.35, 6.0, 31.03], [-3.4, 5.03, 31.08], [-3.42, 5.06, 28.78], [-5.35, 6.0, 28.67], [-5.43, 5.96, 26.05], [-3.43, 5.0, 26.4], [-0.47, 6.0, 37.81], [-2.42, 6.98, 38.05], [-2.43, 6.98, 35.63], [-0.47, 6.0, 35.63], [-0.48, 6.0, 33.35], [-2.43, 6.98, 33.35], [-2.44, 6.97, 31.05], [-0.47, 6.0, 31.11], [-0.47, 5.99, 28.81], [-2.43, 6.96, 28.7], [-2.38, 6.9, 26.14], [-0.45, 6.0, 26.53], [-2.42, 2.1, 37.81], [-4.37, 3.08, 38.05], [-4.38, 3.07, 35.63], [-2.42, 2.1, 35.63], [-2.43, 2.1, 33.35], [-4.38, 3.08, 33.35], [-4.38, 3.08, 31.04], [-2.43, 2.1, 31.12], [-2.43, 2.11, 28.84], [-4.38, 3.08, 28.8], [-4.39, 3.04, 26.69], [-2.44, 2.11, 26.44]], "relaxed_positions_A": [[-3.9, 7.8, 6.75], [-1.96, 5.84, 6.89], [-1.95, 5.85, 9.48], [-3.91, 7.81, 9.42], [-3.9, 7.8, 12.26], [-1.95, 5.85, 12.26], [-1.95, 5.85, 15.02], [-3.9, 7.8, 15.02], [-3.9, 7.8, 17.78], [-1.95, 5.85, 17.78], [-1.93, 5.88, 20.44], [-3.89, 7.81, 20.56], [-3.63, 3.98, 23.26], [-2.3, 6.74, 24.15], [-3.9, 11.7, 6.75], [-1.96, 9.74, 6.89], [-1.95, 9.76, 9.48], [-0.01, 0.0, 9.42], [-3.9, 11.7, 12.26], [-1.95, 9.75, 12.26], [-1.95, 9.75, 15.02], [-3.9, 11.7, 15.02], [-3.9, 11.7, 17.78], [-1.95, 9.75, 17.78], [-1.9, 9.79, 20.5], [-3.86, 11.62, 20.6], [-4.11, 8.13, 23.25], [-1.6, 10.07, 23.03], [-0.0, 3.9, 6.75], [-5.86, 5.84, 6.89], [-5.85, 5.85, 9.48], [-0.01, 3.9, 9.42], [0.0, 3.9, 12.26], [-5.85, 5.85, 12.26], [-5.85, 5.85, 15.02], [0.0, 3.9, 15.02], [0.0, 3.9, 17.78], [-5.85, 5.85, 17.78], [-5.82, 5.83, 20.47], [0.03, 3.91, 20.59], [-7.45, 3.82, 23.41], [-5.54, 5.85, 24.03], [-0.0, 7.8, 6.75], [1.95, 5.84, 6.89], [1.95, 5.85, 9.48], [-0.01, 7.81, 9.42], [0.0, 7.8, 12.26], [1.95, 5.85, 12.26], [1.95, 5.85, 15.02], [0.0, 7.8, 15.02], [0.0, 7.8, 17.78], [1.95, 5.85, 17.78], [1.94, 5.84, 20.46], [0.03, 7.7, 20.63], [0.0, 3.33, 23.37], [1.46, 5.42, 24.07], [-3.9, 3.9, 6.75], [-1.96, 1.94, 6.89], [-1.95, 1.95, 9.48], [-3.91, 3.9, 9.42], [-3.9, 3.9, 12.26], [-1.95, 1.95, 12.26], [-1.95, 1.95, 15.02], [-3.9, 3.9, 15.02], [-3.9, 3.9, 17.78], [-1.95, 1.95, 17.78], [-1.88, 1.9, 20.5], [-3.82, 4.04, 20.57], [-0.02, 7.95, 23.29], [-2.04, 1.86, 23.02], [2.41, 6.98, 37.85], [0.46, 7.96, 38.09], [0.45, 7.95, 35.67], [2.41, 6.98, 35.67], [2.4, 6.98, 33.39], [0.45, 7.96, 33.39], [0.45, 7.96, 31.01], [2.4, 6.97, 31.2], [2.41, 6.93, 28.87], [0.45, 7.96, 28.76], [0.45, 7.96, 26.7], [2.4, 7.0, 26.52], [0.46, 3.08, 37.85], [-1.49, 4.06, 38.09], [-1.5, 4.05, 35.67], [0.46, 3.08, 35.67], [0.45, 3.08, 33.39], [-1.5, 4.05, 33.39], [-1.51, 4.05, 31.0], [0.46, 3.08, 31.17], [0.5, 3.11, 28.8], [-1.51, 4.05, 28.64], [-1.51, 4.05, 26.55], [0.46, 3.12, 26.41], [-4.42, 7.96, 37.85], [1.43, 5.03, 38.09], [1.43, 5.03, 35.67], [-4.42, 7.96, 35.67], [-4.42, 7.96, 33.39], [1.43, 5.03, 33.39], [1.43, 5.03, 31.04], [-4.43, 7.95, 31.15], [-4.45, 7.92, 28.78], [1.43, 5.04, 28.68], [1.42, 5.12, 26.03], [-4.44, 7.93, 26.36], [-1.49, 8.93, 37.85], [-3.44, 9.91, 38.09], [-3.45, 9.9, 35.67], [-1.49, 8.93, 35.67], [-1.5, 8.93, 33.39], [-3.45, 9.91, 33.39], [-3.45, 9.9, 31.0], [-1.5, 8.92, 31.2], [-1.55, 8.89, 28.88], [-3.45, 9.9, 28.63], [-3.45, 9.87, 26.53], [-1.5, 8.89, 26.49], [-6.37, 4.06, 37.85], [-0.52, 1.13, 38.09], [-0.52, 1.13, 35.67], [-6.37, 4.05, 35.67], [-6.37, 4.05, 33.39], [-0.52, 1.13, 33.39], [-0.53, 1.13, 31.0], [-6.38, 4.06, 31.19], [-6.38, 4.07, 28.84], [-0.53, 1.13, 28.66], [-0.56, 1.14, 26.59], [-6.4, 4.04, 26.45], [-3.44, 5.03, 37.85], [-5.39, 6.01, 38.09], [-5.4, 6.0, 35.67], [-3.44, 5.03, 35.67], [-3.45, 5.03, 33.39], [-5.4, 6.0, 33.39], [-5.4, 6.0, 31.03], [-3.45, 5.03, 31.18], [-3.47, 5.07, 28.83], [-5.41, 5.99, 28.68], [-5.46, 5.97, 26.03], [-3.49, 5.01, 26.44], [-0.52, 6.01, 37.85], [-2.47, 6.98, 38.09], [-2.47, 6.98, 35.67], [-0.52, 6.0, 35.67], [-0.52, 6.0, 33.39], [-2.47, 6.98, 33.39], [-2.47, 6.97, 31.04], [-0.52, 6.0, 31.19], [-0.53, 5.98, 28.85], [-2.48, 6.97, 28.66], [-2.44, 6.93, 26.09], [-0.51, 6.01, 26.55], [-2.47, 2.1, 37.85], [-4.42, 3.08, 38.09], [-4.42, 3.08, 35.67], [-2.47, 2.1, 35.67], [-2.47, 2.1, 33.39], [-4.42, 3.08, 33.39], [-4.42, 3.08, 31.0], [-2.47, 2.1, 31.21], [-2.47, 2.13, 28.9], [-4.44, 3.07, 28.66], [-4.45, 3.05, 26.61], [-2.5, 2.1, 26.47]], "largest_force_eV_per_A": 0.063}, "notes_on_the_results": {"warnings": ["The Fermi level has reached r²SCAN's own conduction band, whose carriers hold it back, so the barriers are less sure. The edges are read just behind the relaxed atoms.", "A negative barrier's size isn't reliable, since the edges were corrected after the charge had settled, and the k-mesh misses the band's extremum. It means that there is little or no barrier, and that the other is about the gap.", "The joined cell has rearranged, moving an atom of O in BaO by 1.3 Å, and another search could end elsewhere."]}, "run_times": ["structure search with the learned potential PET-MAD and D3 (166 atoms): 303 s on 16 vCPUs (AMD EPYC).", "r²SCAN+rVV10 potentials and edges of a bulk crystal in our DFT code (2 atoms): 4 s on 16 vCPUs (AMD EPYC).", "HSE06 band edges of a bulk crystal in our DFT code (2 atoms): 5 s on 16 vCPUs (AMD EPYC).", "r²SCAN+rVV10 relaxation of a slab in our DFT code, 2 runs (166 atoms): 2,899 to 4,358 s each on 16 vCPUs (AMD EPYC, Intel Xeon).", "r²SCAN+rVV10 single point of a slab in our DFT code, 2 runs (70 to 166 atoms): 31 to 522 s each on 16 vCPUs (AMD EPYC).", "r²SCAN+rVV10 relaxation of a slab in our DFT code (70 atoms): 39 s on 16 vCPUs (AMD EPYC).", "r²SCAN+rVV10 relaxation of a slab in our DFT code (96 atoms): 1,056 s on 16 vCPUs (Intel Xeon).", "r²SCAN+rVV10 single point of a slab in our DFT code (96 atoms): 403 s on 16 vCPUs (AMD EPYC)."]}